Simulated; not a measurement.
{"formula": "Li2NpS3", "space_group": "C2/m", "property": "magnetic ordering temperature, exchange couplings and magnons", "method": {"name": "r²SCAN linear response, with a classical Monte Carlo", "program": "The DFT code and UppASD 6.0.2", "known_error": "Our tests had too few crystals with such spins to give its error."}, "notes": ["These values belong to the calculated collinear order, which may well not be the real one, and another order would have others.", "The spins are turned slightly, with all the electrons free to relax, and the energy is mapped on E = −Σ J e·e over pairs of unit vectors, so a positive J favours parallel spins.", "The response is on a k-mesh of 60 points, with 252 empty bands and a smearing of 0.05 eV.", "The Curie–Weiss temperature is much rougher than an ordering temperature, and can have the wrong sign where couplings compete.", "With the same couplings, quantum spins S would have mean-field and Curie–Weiss temperatures (S + 1)/S times as large as these classical ones.", "The remaining notes are on the crystal's structure and ground state.", "A partly filled 5f shell has several states in r²SCAN, and a calculation can end in one that is up to 0.1 eV per atom above the lowest, with another gap and another ranking of the magnetic orders.", "The ground state's moments on neptunium are the spins alone, without the orbital moments that spin–orbit coupling brings. The real moments on neptunium, and their order, may be quite different, or they may vanish.", "r²SCAN puts the filled 5f levels of neptunium too high and the empty ones too low, so the real gap may be much wider than r²SCAN's.", "With spin–orbit coupling a gap in r²SCAN is usually too narrow, so it needn't be nearer the real one than the gap without.", "r²SCAN can choose the wrong magnetic order, or give one to a crystal that really has none."], "caution": "Some of these results are doubtful; see the notes after them.", "structure": {"cell": {"a": 6.742, "b": 11.657, "c": 6.528, "beta": 110.19}, "sites": [["Li", "2a", 0, 0, 0], ["Li", "2d", 0, 0.5, 0.5], ["Li", "4g", 0, 0.3343, 0], ["Np", "4h", 0, 0.1665, 0.5], ["S", "4i", 0.2412, 0, 0.752], ["S", "8j", 0.2466, 0.1708, 0.2528]], "relaxed_in": "r²SCAN", "starting_structure": "a guess, made by putting other elements into another crystal's structure, and relaxing or resizing it with learned potentials"}, "values": {"neel_temperature_K": null}, "ground_state": {"method": "r²SCAN", "program": "dft", "energy_above_hull_meV_per_atom": 0, "magnetic_order": "antiferromagnetic"}, "notes_on_the_results": {"notes": ["Because of the f moments of Np, none of the figures below is given as a value.", "In this calculation it is an insulator. Its spins are Np 2.98 μB, with what they induce around them. Spin–orbit coupling is left out, and the functional describes the f moments of Np badly, so what follows may be far from the truth.", "The chief couplings in meV, each with the first atom's number of such neighbours and how their spins lie: Np–Np +4.86 (3 at 3.89 Å, 67% opposed), +0.08 (4 at 6.53 Å, 25% opposed), +0.20 (6 at 6.74 Å, 67% opposed).", "All of one atom's couplings add up to: Np −4.35 meV. In such a sum each counts as positive where it favours this order. The model fades them out between 7 and 14 Å, and each sum is of the faded ones, though the chief couplings are given whole. In the model, parallel spins lie 10 meV per spin below this order, with the structure held.", "Cooled in UppASD, the model ends in another collinear order, 10 meV per spin below this order. In that state the Np–Np pairs at 3.89 Å that are opposed in this order have a mean cosine of +1.00, and the Np–Np pairs at 6.74 Å that are opposed in this order have a mean cosine of +1.00.", "In a classical Monte Carlo (UppASD) the cooled state orders at 35 K, against 63 K in mean field. That state isn't the collinear order that was calculated. Couplings from small turns may not hold so far from the calculated order, so they suggest only that turning some spins would lower it. The Curie–Weiss temperature is +63 K for these classical spins.", "In our tests this response put near neighbours' couplings up to about 4 meV too far in favour of the order that it started from. With couplings as weak as these, that can decide whether the order is stable, and raise its temperature and its magnons' energies and speeds."]}, "run_times": {"this_property": ["r²SCAN single point (24 atoms, 32 k-points, spin-polarised, light settings): 3.2 min on 16 vCPUs (Intel Xeon).", "r²SCAN single point with exchange couplings (24 atoms, 60 k-points, spin-polarised): 5.5 min on 32 vCPUs (AMD EPYC).", "UppASD, classical Heisenberg Monte Carlo temperature scan with the model's ground state (4 spins and 204 couplings per cell, supercells of some thousands of spins): 39 s on 16 vCPUs (AMD EPYC).", "Together these used 3.9 vCPU-hours."]}}